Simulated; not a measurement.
{"reaction": "Ru(C2H5)Cp(CO)2 + cyclo[OSiH2OSiH2OSiH2] → Ru(OSiH2OSiH2OSiH2CH2CH3)Cp(CO)2", "site": "cyclo[OSiH2OSiH2OSiH2] stands for a siloxane ring of three Si. The surface is silica.", "what": "Exchange, which opens the ring. It breaks Ru–C and Si–O, and makes Ru–O and Si–C.", "abbreviations": {"Cp": "cyclopentadienyl, C5H5"}, "about": "In area-selective deposition, unwanted growth often starts at a few sites or flaws of the surface that should stay bare. This is one first reaction at such a site, of a precursor, a fragment of one, an inhibitor, a co-reactant or a by-product. The second reactant is a small molecule that stands for one site of a surface, and its other groups only cap the bonds that would go on into the solid. It's free in the gas, so it lacks the solid's stiffness, crowding and neighbouring sites, and a cap that bends round and binds can set a value or a trend. Each molecule is taken as a monomer, though some dimerise, as many of Al's do. The entropies and rates are those of two free molecules, so they don't give a chance of sticking to a surface. The reaction was listed by rule, so the same pair may react faster in another way, and its molecules may never have been made. A complex may be held by a cap, and needn't be the lowest. Formulas show which atoms were joined at the start, and no multiple bonds.", "method": {"program": "PySCF 2.15.1, in Gaussian basis sets with density fitting. Elements beyond Kr have scalar-relativistic core potentials, and lighter ones no relativity.", "search": "The learned potential OrbMol-v2 searched each molecule's shapes, conformers and spins. It sought the path from random guesses with the bonds half made, and by drawing the free molecules together, and followed each saddle down on both sides. Isomers of one complex are taken to interconvert freely.", "structures": "The lowest few forms of each molecule and the lowest path's saddles were relaxed in ωB97X-D3(BJ), in def2-TZVP with def2-SVP on C and H. So were that path's intermediates, and the reactants' complex and the deepest one where the potential binds them by over 34 kJ/mol, in one whole spin. That functional also gave the harmonic vibrations (by finite differences), the dipoles, the Mayer bond orders and the Hirshfeld charges, whose free atoms are spherical, spin-restricted Hartree–Fock ones.", "energies": "Single points on those structures in def2-TZVPD, with no counterpoise correction. ωB97M-V is the main method, and each molecule has the spin that is lowest in it. Open shells are unrestricted, and so is a singlet saddle, pair's complex or molecule with a partly filled d shell, where ωB97X-D3(BJ) finds that lower. Those states were tested for stability only in that functional, from which the others start. The d⁰ molecules of Cr, Ru and Os were tested too, unless a doubt says otherwise, but are taken as open shells only where all four functionals prefer that by 8 kJ/mol or more, since exact exchange favours it. Other singlet molecules are restricted and untested. r²SCAN has no exact exchange, and usually puts barriers too low. Spin–orbit coupling is left out, but for the levels of free O, OH and halogen atoms, which are from separate first-order PBE0 runs in our DFT code.", "thermal_terms": "Ideal gases at 1 bar, of rigid rotors with unscaled harmonic vibrations, each in one conformer. The entropy of modes under about 100 cm⁻¹ is damped by Grimme's formula. All the methods share these terms.", "rates": "Transition-state theory from the free reactants over each saddle, with Eckart's tunnelling. That is in series with their meeting, as hard spheres 5 Å across, and with the products' parting, by detailed balance with such a meeting (or for a single product, with its falling apart at kT/h). They're forward rates, in the limit of high pressure, with any complex in a steady state. An error of 10 kJ/mol changes one eightfold at 300 °C. The shared entropies' error can be tenfold too, and isn't in the spread."}, "known_errors": ["Against measurements on small molecules, ωB97M-V missed three of our five marks. Its reaction enthalpies are off by 7 kJ/mol on average (8%) in 27 cases with no transition metal, which passed, and by 20 (24%) in 14 with one, which missed. Its 16 rates of abstraction are off threefold on average, which passed. Its 12 other rates are off twentyfold, and their changes between like cases by 106%, which missed. The worst are its only two of transition metals: Ti(NMe2)4 with NH3 is ten million times too slow, for no known reason, and Fe(CO)4 with H2, which changes spin, 20,000 times too fast. Its 20 activation energies are off by 7 kJ/mol (42%), which missed. In that order CCSD(T), which lacks that Ti case, is off by 6%, 16%, elevenfold, eightfold and 21%. Four more cases have no calculated rate. Nearly all the rates are of silanes and germanes, and none is of Mo, W, Ru, Rh or Ir, nor of an exchange between centres, a silylation, an addition to an oxo or a transfer of O.", "In 47 random cases with a rate, most of them small, a separate search from other random starts gave one over ten times higher in 1 (2%), by 300,000 times, and over ten times lower in 2.", "DFT refines only the potential's lowest saddle for a stage, unless that fails. ", "No site's model was checked against a measurement on a surface. So a small difference between two sites may be chance."], "molecules": {"Ru(C2H5)Cp(CO)2": {"spin": "singlet", "reacting_bonds": ["Ru–C 2.13 Å, order 0.91"], "charges_e": ["Ru +0.33"], "dipole_D": 2.94, "symmetry_number": 1}, "cyclo[OSiH2OSiH2OSiH2]": {"spin": "singlet", "reacting_bonds": ["Si–O 1.64 Å, order 1.11"], "charges_e": ["Si +0.51"], "dipole_D": 0.0, "symmetry_number": 6}, "Ru(OSiH2OSiH2OSiH2CH2CH3)Cp(CO)2": {"spin": "singlet", "reacting_bonds": ["Ru–O 2.06 Å, order 0.60", "Si–C 1.86 Å, order 1.09"], "charges_e": ["Ru +0.40", "Si +0.40"], "dipole_D": 4.55, "symmetry_number": 1}}, "the_parted_bond_in_the_product": "Ru–C 4.50 Å, order 0.00", "reaction_enthalpy_at_298_K_kJ_mol": {"ωB97M-V": 65.1, "PW6B95-D3(BJ)": 67.8, "PBE0-D3(BJ)": 69.8, "r²SCAN-D4": 76.7, "range": "11.6 kJ/mol, 17% of their mean size", "signs": "agree"}, "of_which_zero_point_kJ_mol": -0.8, "reaction_entropy_at_298_K_J_mol_K": -157.3, "ωB97M-V_reaction_free_energy_at_1_bar_kJ_mol": {"100 °C": 125.1, "200 °C": 142.6, "300 °C": 160.0, "400 °C": 177.5}, "paths": [{"whole_spin": "singlet", "tries": 312, "path": "The lowest found. A lower one may exist.", "stages": [{"saddle_between": "the reactants' complex and the product, by descents in DFT", "imaginary_mode_cm-1": "166i", "enthalpy_over_the_free_reactants_at_298_K_kJ_mol": {"ωB97M-V": 235.0, "PW6B95-D3(BJ)": 230.8, "PBE0-D3(BJ)": 239.3, "r²SCAN-D4": 242.6, "range": "11.8 kJ/mol, 5% of their mean size", "signs": "agree"}, "of_which_zero_point_kJ_mol": -4.4, "entropy_at_298_K_J_mol_K": -188.7, "parting": ["Ru–C 3.15 Å, order 0.08", "Si–O 1.76 Å, order 0.74"], "forming": ["Ru–O 2.66 Å, order 0.11", "Si–C 1.95 Å, order 0.94"], "charge_on_the_first_reactants_atoms_e": 0.52, "structure_Å": "Ru 0.00 0.00 0.00; C -1.95 -2.32 -0.88; H -1.71 -1.27 -0.53; H -2.90 -2.54 -0.35; C -2.13 -2.33 -2.39; H -1.20 -2.05 -2.91; H -2.38 -3.35 -2.73; H -2.94 -1.67 -2.75; C 1.18 -1.08 1.61; H 1.33 -2.16 1.59; C 2.01 -0.12 1.00; H 2.94 -0.33 0.46; C 1.38 1.17 1.14; H 1.78 2.13 0.81; C 0.19 0.98 1.93; H -0.50 1.77 2.24; C 0.04 -0.41 2.18; H -0.77 -0.90 2.72; C -1.58 0.99 -0.34; O -2.50 1.65 -0.46; C 0.69 0.40 -1.75; O 1.15 0.68 -2.75; O 0.88 -4.21 0.66; Si -0.52 -3.40 -0.13; H -0.97 -3.03 1.27; H -0.93 -4.67 -0.83; O 0.60 -2.39 -1.02; Si 1.95 -2.77 -1.85; H 1.66 -2.80 -3.30; H 2.95 -1.69 -1.59; O 2.56 -4.20 -1.38; Si 2.02 -5.08 -0.08; H 3.18 -5.31 0.83; H 1.53 -6.38 -0.60"}]}], "rates": {"°C": [100, 200, 300, 400], "log10_rate_constant_cm3_per_molecule_and_s": {"ωB97M-V": [-49.2, -42.1, -37.5, -34.2], "PW6B95-D3(BJ)": [-48.6, -41.7, -37.1, -33.9], "PBE0-D3(BJ)": [-49.8, -42.6, -37.9, -34.5], "r²SCAN-D4": [-50.3, -43.0, -38.2, -34.8], "range": [1.7, 1.3, 1.1, 0.9]}, "ωB97M-V_log10_chance_per_collision": [-39.6, -32.6, -27.9, -24.7], "ωB97M-V_limited_at_300_°C_by": "a saddle", "ωB97M-V_tunnelling_factor_at_the_highest_saddle": [1.0, 1.0, 1.0, 1.0]}, "doubts": ["Some of these results are doubtful; see the notes after them."], "notes_on_the_results": {"doubts": ["On the potential the singlet saddle's descent towards the reactants stops in a strained form, about 200 kJ/mol over them. The way between the two wasn't sought, so the barrier may be higher."]}, "run_times": ["search over shapes, conformers and spins, with the learned potential OrbMol-v2, 2 runs (12 to 22 atoms): 23 to 219 s each on 4 vCPUs (AMD EPYC, Intel Xeon).", "ωB97X-D3(BJ) relaxations and vibrations, and single points in four functionals, in PySCF, 2 runs (12 to 22 atoms): 376 to 4,046 s each on 8 vCPUs (AMD EPYC).", "search over shapes, conformers and spins, with the learned potential OrbMol-v2 (34 atoms): 393 s on 16 vCPUs (AMD EPYC).", "ωB97X-D3(BJ) relaxations and vibrations, and single points in four functionals, in PySCF (34 atoms): 13,797 s on 32 vCPUs (AMD EPYC).", "search for a reaction's path, with the learned potential OrbMol-v2, 3 runs (34 atoms): 3,563 to 4,052 s each on 16 vCPUs (AMD EPYC).", "ωB97X-D3(BJ) saddle search and vibrations, and single points in four functionals, in PySCF (34 atoms): 15,415 s on 32 vCPUs (AMD EPYC)."]}